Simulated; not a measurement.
{"reaction": "SiH(CH3)3 + Cl → Si(CH3)3 + HCl", "what": "Abstraction in the gas: Cl takes H from Si.", "about": "One reaction of two uncharged molecules in the gas. The first is a precursor for atomic layer or chemical vapour deposition, a fragment of one or the product of its earlier exchanges, and the other a co-reactant, etchant, by-product or radical that it may meet. Such reactions run where doses overlap, and are only analogues of those on a surface. The reaction was listed by rule, so the same pair may react faster in another way, and its molecules may never have been made. Each is taken as a monomer, though some, such as BH3 and many of Al's, dimerise. Formulas show which atoms are joined, and no multiple bonds.", "method": {"program": "PySCF 2.15.1, in Gaussian basis sets with density fitting. Elements beyond Kr have scalar-relativistic core potentials, and lighter ones no relativity.", "search": "The learned potential OrbMol-v2 searched each molecule's shapes, conformers and spins. It sought the path from random guesses with the bonds half made, and by drawing the free molecules together, and followed each saddle down on both sides. Isomers of one complex are taken to interconvert freely.", "structures": "The lowest few forms of each molecule and the lowest path's saddles were relaxed in ωB97X-D3(BJ), in def2-TZVP with def2-SVP on C and H. So were that path's intermediates, and the reactants' complex and the deepest one where the potential binds them by over 34 kJ/mol, in one whole spin. That functional also gave the harmonic vibrations (by finite differences), the dipoles, the Mayer bond orders and the Hirshfeld charges, whose free atoms are spherical, spin-restricted Hartree–Fock ones.", "energies": "Single points on those structures in def2-TZVPD, with no counterpoise correction. ωB97M-V is the main method, and each molecule has the spin that is lowest in it. Open shells are unrestricted, and so is a singlet saddle, pair's complex or molecule with a partly filled d shell, where ωB97X-D3(BJ) finds that lower. Those states were tested for stability only in that functional, from which the others start. The d⁰ molecules of Cr, Ru and Os were tested too, unless a doubt says otherwise, but are taken as open shells only where all four functionals prefer that by 8 kJ/mol or more, since exact exchange favours it. Other singlet molecules are restricted and untested. r²SCAN has no exact exchange, and usually puts barriers too low. Spin–orbit coupling is left out, but for the levels of free O, OH and halogen atoms, which are from separate first-order PBE0 runs in our DFT code.", "CCSD(T)": "On restricted Hartree–Fock orbitals with a frozen core, in def2-TZVPP, plus MP2's change on going to def2-QZVPP. It isn't extrapolated to a complete basis. Transition metals' outer s and p shells, and the d shells of Ga to Br and In to I, are correlated in these valence bases with no counterpoise correction, which overbinds their saddles and complexes (by up to 26 kJ/mol, or 39%, in a few tests in MP2).", "thermal_terms": "Ideal gases at 1 bar, of rigid rotors with unscaled harmonic vibrations, each in one conformer. The entropy of modes under about 100 cm⁻¹ is damped by Grimme's formula. All the methods share these terms.", "rates": "Transition-state theory from the free reactants over each saddle, with Eckart's tunnelling. That is in series with their meeting, as hard spheres 5 Å across, and with the products' parting, by detailed balance with such a meeting (or for a single product, with its falling apart at kT/h). They're forward rates, in the limit of high pressure, with any complex in a steady state. An error of 10 kJ/mol changes one eightfold at 300 °C. The shared entropies' error can be tenfold too, and isn't in the spread."}, "known_errors": ["Against measurements on small molecules, ωB97M-V missed three of our five marks. Its reaction enthalpies are off by 7 kJ/mol on average (8%) in 27 cases with no transition metal, which passed, and by 20 (24%) in 14 with one, which missed. Its 16 rates of abstraction are off threefold on average, which passed. Its 12 other rates are off twentyfold, and their changes between like cases by 106%, which missed. The worst are its only two of transition metals: Ti(NMe2)4 with NH3 is ten million times too slow, for no known reason, and Fe(CO)4 with H2, which changes spin, 20,000 times too fast. Its 20 activation energies are off by 7 kJ/mol (42%), which missed. In that order CCSD(T), which lacks that Ti case, is off by 6%, 16%, elevenfold, eightfold and 21%. Four more cases have no calculated rate. Nearly all the rates are of silanes and germanes, and none is of Mo, W, Ru, Rh or Ir, nor of an exchange between centres, a silylation, an addition to an oxo or a transfer of O.", "In 47 random cases with a rate, most of them small, a separate search from other random starts gave one over ten times higher in 1 (2%), by 300,000 times, and over ten times lower in 2.", "DFT refines only the potential's lowest saddle for a stage, unless that fails. "], "molecules": {"SiH(CH3)3": {"spin": "singlet", "reacting_bonds": ["Si–H 1.49 Å, order 0.94"], "charges_e": ["Si +0.36"], "dipole_D": 0.64, "symmetry_number": 3}, "Cl": {"spin": "doublet", "dipole_D": 0.0, "symmetry_number": 1}, "Si(CH3)3": {"spin": "doublet", "dipole_D": 0.75, "symmetry_number": 3}, "HCl": {"spin": "singlet", "reacting_bonds": ["Cl–H 1.28 Å, order 0.99"], "charges_e": ["Cl -0.13"], "dipole_D": 1.26, "symmetry_number": 1}}, "reaction_enthalpy_at_298_K_kJ_mol": {"ωB97M-V": -31.5, "PW6B95-D3(BJ)": -39.9, "PBE0-D3(BJ)": -48.0, "r²SCAN-D4": -51.0, "CCSD(T)": -32.1, "range": "19.5 kJ/mol, 48% of their mean size", "signs": "agree"}, "of_which_zero_point_kJ_mol": -6.4, "reaction_entropy_at_298_K_J_mol_K": 27.5, "ωB97M-V_reaction_free_energy_at_1_bar_kJ_mol": {"100 °C": -41.7, "200 °C": -44.4, "300 °C": -47.0, "400 °C": -49.5}, "paths": [{"whole_spin": "doublet", "tries": 264, "path": "The lowest found. A lower one may exist.", "stages": [{"saddle_between": "the reactants' complex and the products' complex, by descents on the potential, whose saddle is like this one", "imaginary_mode_cm-1": "256i", "enthalpy_over_the_free_reactants_at_298_K_kJ_mol": {"ωB97M-V": -56.8, "PW6B95-D3(BJ)": -72.0, "PBE0-D3(BJ)": -84.0, "r²SCAN-D4": -90.8, "CCSD(T)": -50.0, "range": "40.8 kJ/mol, 58% of their mean size", "signs": "agree"}, "of_which_zero_point_kJ_mol": -11.7, "entropy_at_298_K_J_mol_K": -102.8, "parting": ["Si–H 1.77 Å, order 0.45"], "forming": ["Cl–H 1.51 Å, order 0.53"], "other_bonds_between_the_two": ["Si–Cl 3.27 Å, order 0.18"], "charge_on_the_first_reactants_atoms_e": 0.25, "spin_on_them": 0.61, "structure_Å": "C 0.00 0.00 0.00; H -1.01 0.27 0.35; H 0.09 0.31 -1.05; H 0.74 0.57 0.59; Si 0.30 -1.83 0.18; H -0.94 -2.61 -0.81; C 1.93 -2.38 -0.54; H 2.76 -1.93 0.03; H 2.02 -2.07 -1.59; H 2.03 -3.48 -0.49; C 0.01 -2.45 1.91; H 0.11 -3.55 1.96; H 0.75 -2.01 2.60; H -0.99 -2.18 2.27; Cl -1.99 -3.29 -1.65"}]}], "rates": {"°C": [100, 200, 300, 400], "log10_rate_constant_cm3_per_molecule_and_s": {"ωB97M-V": [-9.3, -9.3, -9.3, -9.2], "PW6B95-D3(BJ)": [-9.3, -9.3, -9.3, -9.2], "PBE0-D3(BJ)": [-9.3, -9.3, -9.3, -9.2], "r²SCAN-D4": [-9.3, -9.3, -9.3, -9.2], "CCSD(T)": [-9.3, -9.3, -9.3, -9.2], "range": [0.0, 0.0, 0.0, 0.0]}, "ωB97M-V_log10_chance_per_collision": [0.0, 0.0, 0.0, 0.0], "ωB97M-V_limited_at_300_°C_by": "the reactants' meeting, so this is only a ceiling, and the need to line up can make the real rate far lower", "ωB97M-V_tunnelling_factor_at_the_highest_saddle": [1.0, 1.0, 1.0, 1.0]}, "doubts": ["Some of these results are doubtful; see the notes after them."], "notes_on_the_results": {"doubts": ["Its highest saddle lies below the free reactants in electronic energy, where transition-state theory overstates the rate. No barrier was sought on the way into the complex before it."]}, "run_times": ["search over shapes, conformers and spins, with the learned potential OrbMol-v2, 3 runs (2 to 14 atoms): 10 to 17 s each on 4 vCPUs (AMD EPYC, Intel Xeon).", "ωB97X-D3(BJ) relaxations and vibrations, and single points in four functionals, in PySCF, 4 runs (1 to 14 atoms): 4 to 464 s each on 4 vCPUs (AMD EPYC).", "search for a reaction's path, with the learned potential OrbMol-v2, 2 runs (15 atoms): 235 to 321 s each on 16 vCPUs (AMD EPYC, Intel Xeon).", "ωB97X-D3(BJ) saddle search and vibrations, and single points in four functionals, in PySCF (15 atoms): 643 s on 8 vCPUs (Intel Xeon).", "ωB97X-D3(BJ) relaxation of a complex, in PySCF (15 atoms): 90 s on 8 vCPUs (AMD EPYC).", "CCSD(T) in a triple-zeta basis, and MP2 in that and a quadruple-zeta one, in PySCF, 2 runs (13 to 15 atoms): 1,891 to 3,970 s each on 16 vCPUs (AMD EPYC).", "CCSD(T) in a triple-zeta basis, and MP2 in that and a quadruple-zeta one, in PySCF (14 atoms): 525 s on 8 vCPUs (Intel Xeon).", "CCSD(T) in a triple-zeta basis, and MP2 in that and a quadruple-zeta one, in PySCF, 2 runs (1 to 2 atoms): 4 s each on 4 vCPUs (AMD EPYC)."]}